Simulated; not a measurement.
{"material": "R-3m PtCoO₂(01-12) on P4₂/mnm TiO₂(100)", "family": "metals on semiconductors and insulators", "design": {"substrate": "TiO2", "film": "PtCoO2", "fit": 1}, "method": "One abrupt interface between two stoichiometric slabs in vacuum, at 0 K, with the film strained to the substrate. Indices are on the axes of each space group's standard setting. Each crystal was relaxed beforehand in r²SCAN+rVV10 in VASP. The learned potential PET-MAD ranked its faces and endings, and with D3 chose the arrangement, and but for magnetic metals and some other magnets set the film's thinning and inner displacements and each slab's far face, which DFT holds as they are. r²SCAN+rVV10 in our DFT code (PAW, 480 eV, dipole correction) relaxed up to 6 Å on each side of the interface, and the same atoms of each slab alone, for up to three pairs of endings. The values are those of the pair with the highest work of separation less the cost of its two cuts, which is the potential's less what the bare slabs gain in DFT. Band edges are those of the unstrained bulk crystals in HSE06, plus any spin–orbit shift from r²SCAN in VASP, lined up by the atoms' potentials in each slab's middle, and followed to the interface along any field there.", "check_against_measurements": {"summary": "The barriers were compared with published measurements on 249 pairs, whatever face was measured and with a pair's two barriers related by its measured gap, and were 0.45 eV off for electrons and 0.53 for holes (root mean square), with the largest misses on wide gaps. Their differences between two substrates under one metal beat predicting none, though for electrons only narrowly without the gaps of over 5 eV, but those between two metals on one substrate didn't: they were 0.44 eV off against 0.38, though 70% of those measured at 0.2 eV or more had the right sign. The works were compared with those of 62 pairs, mostly from liquid drops on ceramics or glass and then raised by 28% (the median by which the solid metals' calculated surface energies exceed their liquids' measured surface tensions), and were 0.76 J/m² too high on average, most of all on nitrides, SiC and diamond, and their differences were worse than predicting none (1.04 against 0.54 J/m²). The dipole is unchecked. Where two metals' barriers were calculated to differ by 0.65 eV or more, the measured difference was typically a third of that, so a ranking of metals is the calculation's, and may not hold in real contacts. The 25 electron barriers that were calculated at 0.6 eV or less, with 1.5 eV or more for holes, were 0.5 eV too low on average. About a fifth of the library was added after this comparison: most of its magnets, ordered alloys and semimetals, every crystal of over 24 atoms, and those with Pr, Nd or a noble gas. Eleven electron barriers with those metals, seven of them Cr's, were then 0.77 eV off, or 0.43 without Cr on BN, which was 2.2 eV too low. Three more were stopped unfinished.", "properties": {"electron barrier": {"bar": "missed, with an error in a change of substrate of 0.63 eV, against a bar of 0.40 and 1.31 for predicting no change", "least_change_taken_as_resolved": "0.65 eV"}, "hole barrier": {"bar": "missed, with an error in a change of substrate of 0.80 eV, against a bar of 0.40 and 1.71 for predicting no change", "least_change_taken_as_resolved": "0.8 eV"}}, "failed": {"a barrier's change between two metals on one substrate": "an error of 0.44 eV, against a bar of 0.40 and 0.38 for predicting no change", "work of separation": "an error in a change of 1.04 J/m², against a bar of 0.45 and 0.54 for predicting no change"}}, "warnings": ["Nothing tests how far the two crystals would react in time, or whether this interface could be grown. Other faces, endings or oxygen contents can give very different values."], "caution": "Some of these results are doubtful; see the notes after them.", "substrate": {"formula": "TiO2", "space_group": "P4_2/mnm", "lattice_lengths_A": [4.587, 4.587, 2.957], "face": "(100)", "cells_in_the_ending": 1, "outer_planes_before_relaxing": "O, Ti at 0.9 Å, O at 1.8 Å, O at 2.3 Å", "on_the_relaxed_bare_face": "each element's outermost atom lies at a depth of 0.0 Å for O and 1.0 Å for Ti", "hse06_gap_eV": 3.37, "r2scan_rvv10_gap_without_spin_orbit_coupling_eV": 2.21, "spin_orbit_coupling_included": false, "bare_ionisation_energy_eV": 8.38, "bare_electron_affinity_eV": 5.0}, "film": {"formula": "PtCoO2", "space_group": "R-3m", "lattice_lengths_A": [2.815, 2.815, 17.819], "face": "(01-12)", "cells_in_the_ending": 1, "outer_planes_before_relaxing": "O, PtCo at 0.5 Å, O at 1.1 Å, O at 2.4 Å", "on_the_relaxed_bare_face": "each element's outermost atom lies at a depth of 0.0 Å for O, 0.5 Å for Co and 0.6 Å for Pt", "note": "The lattice lengths are the unstrained crystal's, and the bare levels the strained film's.", "bare_work_function_eV": 5.07}, "fit": "4 cells of PtCoO₂(01-12) on 5 of TiO₂(100), with [2-1-10] along [01-1], in 67.8 Å² and 200 atoms; the film is strained by +1.0% and −3.2% in the plane and +0.9% along its normal", "values": {"electron_barrier_eV": 0.5, "hole_barrier_eV": 2.88, "work_of_separation_J_per_m2": 0.76, "shortest_distance_across_A": 1.82, "interface_dipole_eV": -0.43}, "standard_errors": {"electron_barrier_eV": 0.2, "hole_barrier_eV": 0.2, "interface_dipole_eV": 0.2}, "definitions": {"electron_barrier_eV": "The substrate's conduction edge less the Fermi level.", "hole_barrier_eV": "The Fermi level less the substrate's valence edge.", "work_of_separation_J_per_m2": "The energy to part the interface into two relaxed slabs, with the film still strained.", "shortest_distance_across_A": "The shortest distance between an atom of the substrate and one of the film.", "interface_dipole_eV": "How far joining raises the film's levels against the substrate's, from where a common vacuum level puts them.", "standard_errors": "Rough allowances for tied endings, a field in a slab, charge in r²SCAN's bands or a semimetal's gap on the k-mesh. They aren't statistical, and leave out the method's own error."}, "search": ["the learned potential PET-MAD, with D3's dispersion, relaxed 32 placings, and has a work of separation of 0.94 J/m² for this one", "TiO₂ ends, before relaxing and in one cell of its face, in O, Ti at 0.9 Å, O at 1.8 Å, O at 2.3 Å", "PtCoO₂ ends, before relaxing and in one cell of its face, in O, PtCo at 0.5 Å, O at 1.1 Å, O at 2.4 Å"], "other_endings": [], "bonding": "shortest distance across 1.82 Å (Co–O, the film's atom first); contacts within 1.17 times their covalent radii and 0.7 Å of both atoms' shortest: Co–O 4.4 per nm² at 1.82–2.04 Å, O–Ti 2.9 per nm² at 2.07–2.24 Å, Pt–O 2.9 per nm² at 2.23–2.34 Å, Pt–Ti 2.9 per nm² at 3.00–3.24 Å", "structure": {"cell_A": [[2.957, 4.587, 0.0], [-11.83, 4.587, 0.0], [0.0, 0.0, 43.2]], "symbols": "O Ti O O Ti O O Ti O O Ti O O Ti O O Ti O O Ti O O Ti O O Ti O O Ti O O Ti O O Ti O O Ti O O Ti O O Ti O O Ti O O Ti O O Ti O O Ti O O Ti O O Ti O O Ti O O Ti O O Ti O O Ti O O Ti O O Ti O O Ti O O Ti O O Ti O O Ti O O Ti O O Ti O O Ti O O Ti O O Ti O O Ti O O Ti O O Ti O O Ti O O Co Pt O O Co Pt O O Co Pt O O Co Pt O O Co Pt O O Co Pt O O Co Pt O O Co Pt O O Co Pt O O Co Pt O O Co Pt O O Co Pt O O Co Pt O O Co Pt O O Co Pt O O Co Pt O O Co Pt O O Co Pt O O Co Pt O O Co Pt O", "substrate_atoms": 120, "positions_from_the_learned_potential_A": [[-8.87, 6.3, 6.75], [-7.4, 6.8, 7.72], [-8.87, 8.0, 8.51], [-7.39, 5.59, 9.09], [-8.88, 4.55, 9.97], [-7.39, 8.33, 10.86], [-8.87, 6.04, 11.38], [-7.39, 6.88, 12.28], [-8.87, 7.78, 13.18], [-7.39, 5.49, 13.68], [-8.87, 4.59, 14.57], [-7.39, 8.28, 15.47], [-8.87, 5.98, 15.97], [-7.39, 6.88, 16.87], [-8.87, 7.78, 17.77], [-7.39, 5.49, 18.26], [-8.87, 4.59, 19.16], [-7.38, 8.29, 20.08], [-8.9, 6.0, 20.67], [-7.46, 6.88, 21.55], [-8.85, 7.82, 22.49], [-7.31, 5.58, 22.89], [-8.96, 4.61, 23.62], [-7.48, 8.49, 24.66], [-5.92, 6.3, 6.75], [-4.44, 6.8, 7.72], [-5.91, 8.0, 8.51], [-4.44, 5.59, 9.09], [-5.92, 4.55, 9.97], [-7.39, 3.74, 10.86], [-5.91, 6.04, 11.38], [-4.44, 6.88, 12.28], [-5.91, 7.78, 13.18], [-4.44, 5.49, 13.68], [-5.91, 4.59, 14.57], [-7.39, 3.69, 15.47], [-5.91, 5.98, 15.97], [-4.44, 6.88, 16.87], [-5.91, 7.78, 17.77], [-4.44, 5.49, 18.26], [-5.91, 4.59, 19.16], [-7.38, 3.7, 20.12], [-5.88, 5.98, 20.64], [-4.47, 6.86, 21.44], [-5.9, 7.86, 22.4], [-4.45, 5.49, 23.17], [-5.86, 4.45, 23.81], [-7.63, 4.25, 24.8], [-2.96, 6.3, 6.75], [-4.44, 2.21, 7.72], [-5.91, 3.41, 8.51], [-1.48, 5.59, 9.09], [-2.97, 4.55, 9.97], [-4.44, 3.74, 10.86], [-2.96, 6.04, 11.38], [-4.44, 2.29, 12.28], [-5.91, 3.19, 13.18], [-1.48, 5.49, 13.68], [-2.96, 4.59, 14.57], [-4.44, 3.69, 15.47], [-2.96, 5.98, 15.97], [-4.44, 2.29, 16.87], [-5.91, 3.19, 17.77], [-1.48, 5.49, 18.26], [-2.96, 4.59, 19.16], [-4.46, 3.71, 20.11], [-2.99, 5.99, 20.63], [-4.45, 2.34, 21.43], [-5.95, 3.21, 22.45], [-1.62, 5.59, 22.9], [-2.93, 4.26, 23.78], [-4.27, 3.28, 24.47], [-0.0, 1.71, 6.75], [-10.35, 6.8, 7.72], [0.0, 3.41, 8.51], [-10.35, 5.59, 9.09], [-8.88, 9.14, 9.97], [1.48, 3.74, 10.86], [0.0, 1.45, 11.38], [1.48, 2.29, 12.28], [0.0, 3.19, 13.18], [-10.35, 5.49, 13.68], [0.0, 0.0, 14.57], [1.48, 3.69, 15.47], [-0.0, 1.4, 15.97], [1.48, 2.29, 16.87], [0.0, 3.19, 17.77], [-10.35, 5.49, 18.26], [0.0, 0.0, 19.16], [1.49, 3.76, 20.11], [0.12, 1.46, 20.5], [1.52, 2.46, 21.51], [-0.08, 3.2, 22.28], [-10.49, 5.79, 23.12], [-0.13, 0.36, 23.93], [-2.03, 0.93, 24.67], [-2.96, 1.71, 6.75], [-1.48, 2.21, 7.72], [-2.95, 3.41, 8.51], [-1.48, 1.0, 9.09], [-0.01, 4.55, 9.97], [-1.48, 3.74, 10.86], [-2.96, 1.45, 11.38], [-1.48, 2.29, 12.28], [-2.96, 3.19, 13.18], [-1.48, 0.9, 13.68], [0.0, 4.59, 14.57], [-1.48, 3.69, 15.47], [-2.96, 1.4, 15.97], [-1.48, 2.29, 16.87], [-2.96, 3.19, 17.77], [-1.48, 0.9, 18.26], [0.0, 4.59, 19.16], [-1.5, 3.68, 20.02], [-3.05, 1.38, 20.56], [-1.41, 2.17, 21.28], [-2.88, 3.14, 22.31], [-1.37, 0.71, 22.5], [-0.14, 4.71, 23.43], [-1.23, 3.74, 24.63], [-4.44, 3.92, 36.45], [-2.78, 4.47, 35.93], [-6.01, 4.97, 35.89], [-2.46, 2.63, 35.46], [-3.11, 4.68, 34.12], [-2.87, 2.89, 33.6], [-4.72, 5.76, 33.56], [-1.15, 3.41, 33.05], [-3.29, 3.17, 31.77], [-1.57, 3.68, 31.23], [-4.9, 4.25, 31.23], [-1.32, 1.9, 30.68], [-1.98, 3.96, 29.4], [-1.74, 2.18, 28.83], [-3.6, 5.01, 28.89], [-5.22, 6.11, 28.37], [-2.17, 2.49, 26.99], [-5.6, 6.39, 26.57], [-3.84, 3.59, 26.55], [-5.45, 4.68, 25.95], [-11.1, 5.07, 36.45], [-9.44, 5.61, 35.93], [-0.83, 1.53, 35.89], [-9.12, 3.78, 35.46], [-9.77, 5.83, 34.12], [-9.52, 4.04, 33.6], [0.46, 2.32, 33.56], [-7.8, 4.55, 33.05], [-9.95, 4.32, 31.77], [-8.22, 4.82, 31.23], [0.28, 0.81, 31.23], [-5.02, 7.63, 30.72], [-8.65, 5.1, 29.42], [-8.4, 3.31, 28.91], [-10.27, 6.17, 28.85], [-0.03, 2.69, 28.23], [-8.82, 3.59, 27.12], [-0.44, 3.03, 26.37], [-10.39, 4.72, 26.62], [-0.09, 1.18, 25.87], [-2.97, 6.21, 36.45], [-4.26, 2.17, 35.93], [-4.53, 7.26, 35.89], [-0.98, 4.93, 35.46], [-4.59, 2.39, 34.12], [-1.39, 5.19, 33.6], [-6.2, 3.47, 33.56], [-2.63, 1.11, 33.05], [-1.82, 5.46, 31.77], [-3.05, 1.38, 31.23], [-3.42, 6.55, 31.23], [0.15, 4.18, 30.68], [-3.45, 1.66, 29.41], [-0.26, 4.47, 28.83], [-5.08, 2.74, 28.93], [-6.68, 3.83, 28.37], [-0.65, 4.78, 27.0], [-7.11, 4.06, 26.55], [-2.32, 5.84, 26.61], [-3.9, 6.86, 26.08], [-9.62, 7.36, 36.45], [-7.96, 7.91, 35.93], [0.65, 3.82, 35.89], [-7.64, 6.07, 35.46], [-8.29, 8.12, 34.12], [-8.04, 6.33, 33.6], [1.93, 4.62, 33.56], [-6.32, 6.85, 33.05], [-8.47, 6.61, 31.77], [-6.75, 7.12, 31.23], [1.76, 3.1, 31.23], [-6.5, 5.33, 30.7], [-7.18, 7.39, 29.43], [-6.94, 5.61, 28.88], [-8.79, 8.49, 28.93], [1.46, 4.99, 28.32], [-7.37, 5.89, 27.06], [1.12, 5.25, 26.46], [-8.98, 7.0, 26.62], [1.35, 3.48, 25.93]], "relaxed_positions_A": [[-8.87, 6.3, 6.75], [-7.4, 6.8, 7.72], [-8.87, 8.0, 8.51], [-7.39, 5.59, 9.09], [-8.88, 4.55, 9.97], [-7.39, 8.33, 10.86], [-8.87, 6.04, 11.38], [-7.39, 6.88, 12.28], [-8.87, 7.78, 13.18], [-7.39, 5.49, 13.68], [-8.87, 4.59, 14.57], [-7.39, 8.28, 15.47], [-8.87, 5.98, 15.97], [-7.39, 6.88, 16.87], [-8.87, 7.78, 17.77], [-7.39, 5.49, 18.26], [-8.87, 4.59, 19.16], [-7.38, 8.28, 20.04], [-8.91, 5.99, 20.63], [-7.46, 6.86, 21.55], [-8.86, 7.82, 22.42], [-7.34, 5.57, 22.85], [-8.98, 4.59, 23.63], [-7.49, 8.46, 24.57], [-5.92, 6.3, 6.75], [-4.44, 6.8, 7.72], [-5.91, 8.0, 8.51], [-4.44, 5.59, 9.09], [-5.92, 4.55, 9.97], [-7.39, 3.74, 10.86], [-5.91, 6.04, 11.38], [-4.44, 6.88, 12.28], [-5.91, 7.78, 13.18], [-4.44, 5.49, 13.68], [-5.91, 4.59, 14.57], [-7.39, 3.69, 15.47], [-5.91, 5.98, 15.97], [-4.44, 6.88, 16.87], [-5.91, 7.78, 17.77], [-4.44, 5.49, 18.26], [-5.91, 4.59, 19.16], [-7.39, 3.68, 20.08], [-5.89, 5.98, 20.6], [-4.46, 6.83, 21.46], [-5.91, 7.86, 22.37], [-4.45, 5.52, 23.13], [-5.85, 4.44, 23.81], [-7.59, 4.26, 24.79], [-2.96, 6.3, 6.75], [-4.44, 2.21, 7.72], [-5.91, 3.41, 8.51], [-1.48, 5.59, 9.09], [-2.97, 4.55, 9.97], [-4.44, 3.74, 10.86], [-2.96, 6.04, 11.38], [-4.44, 2.29, 12.28], [-5.91, 3.19, 13.18], [-1.48, 5.49, 13.68], [-2.96, 4.59, 14.57], [-4.44, 3.69, 15.47], [-2.96, 5.98, 15.97], [-4.44, 2.29, 16.87], [-5.91, 3.19, 17.77], [-1.48, 5.49, 18.26], [-2.96, 4.59, 19.16], [-4.45, 3.69, 20.09], [-2.98, 5.97, 20.62], [-4.45, 2.35, 21.47], [-5.98, 3.23, 22.37], [-1.62, 5.58, 22.92], [-2.95, 4.27, 23.81], [-4.37, 3.31, 24.34], [-0.0, 1.71, 6.75], [-10.35, 6.8, 7.72], [0.0, 3.41, 8.51], [-10.35, 5.59, 9.09], [-8.88, 9.14, 9.97], [1.48, 3.74, 10.86], [0.0, 1.45, 11.38], [1.48, 2.29, 12.28], [0.0, 3.19, 13.18], [-10.35, 5.49, 13.68], [0.0, 0.0, 14.57], [1.48, 3.69, 15.47], [0.0, 1.4, 15.97], [1.48, 2.29, 16.87], [0.0, 3.19, 17.77], [-10.35, 5.49, 18.26], [0.0, 0.0, 19.16], [1.49, 3.75, 20.09], [0.11, 1.44, 20.49], [1.53, 2.44, 21.5], [-0.06, 3.22, 22.26], [-10.48, 5.81, 23.13], [-0.1, 0.38, 23.96], [-2.04, 0.94, 24.69], [-2.96, 1.71, 6.75], [-1.48, 2.21, 7.72], [-2.95, 3.41, 8.51], [-1.48, 1.0, 9.09], [-0.01, 4.55, 9.97], [-1.48, 3.74, 10.86], [-2.96, 1.45, 11.38], [-1.48, 2.29, 12.28], [-2.96, 3.19, 13.18], [-1.48, 0.9, 13.68], [0.0, 4.59, 14.57], [-1.48, 3.69, 15.47], [-2.96, 1.4, 15.97], [-1.48, 2.29, 16.87], [-2.96, 3.19, 17.77], [-1.48, 0.9, 18.26], [0.0, 4.59, 19.16], [-1.49, 3.67, 20.0], [-3.04, 1.38, 20.56], [-1.42, 2.16, 21.31], [-2.87, 3.16, 22.31], [-1.36, 0.74, 22.53], [-0.15, 4.67, 23.47], [-1.21, 3.69, 24.63], [-4.45, 3.93, 36.49], [-2.79, 4.48, 35.96], [-6.01, 4.98, 35.92], [-2.47, 2.64, 35.49], [-3.12, 4.69, 34.15], [-2.87, 2.9, 33.64], [-4.73, 5.77, 33.59], [-1.15, 3.41, 33.08], [-3.3, 3.18, 31.81], [-1.58, 3.69, 31.27], [-4.9, 4.26, 31.27], [-1.33, 1.9, 30.71], [-1.98, 3.96, 29.43], [-1.73, 2.18, 28.85], [-3.59, 5.03, 28.92], [-5.21, 6.1, 28.41], [-2.16, 2.47, 27.02], [-5.59, 6.37, 26.6], [-3.82, 3.56, 26.6], [-5.42, 4.65, 26.0], [-11.11, 5.07, 36.49], [-9.44, 5.62, 35.96], [-0.84, 1.54, 35.92], [-9.12, 3.79, 35.49], [-9.77, 5.83, 34.15], [-9.53, 4.05, 33.64], [0.45, 2.33, 33.59], [-7.81, 4.56, 33.08], [-9.95, 4.32, 31.81], [-8.23, 4.83, 31.27], [0.27, 0.82, 31.27], [-5.02, 7.63, 30.75], [-8.66, 5.1, 29.45], [-8.4, 3.31, 28.93], [-10.26, 6.18, 28.89], [-0.01, 2.68, 28.26], [-8.81, 3.57, 27.14], [-0.43, 3.01, 26.39], [-10.39, 4.7, 26.64], [-0.08, 1.16, 25.88], [-2.97, 6.22, 36.49], [-4.27, 2.18, 35.96], [-4.53, 7.27, 35.92], [-0.99, 4.93, 35.49], [-4.6, 2.39, 34.15], [-1.39, 5.2, 33.64], [-6.21, 3.48, 33.59], [-2.63, 1.12, 33.08], [-1.82, 5.47, 31.81], [-3.06, 1.39, 31.27], [-3.43, 6.55, 31.27], [0.15, 4.19, 30.71], [-3.46, 1.67, 29.43], [-0.25, 4.47, 28.85], [-5.07, 2.74, 28.94], [-6.67, 3.82, 28.39], [-0.64, 4.76, 27.02], [-7.09, 4.05, 26.56], [-2.32, 5.83, 26.59], [-3.91, 6.85, 26.08], [-9.63, 7.37, 36.49], [-7.96, 7.92, 35.96], [0.64, 3.83, 35.92], [-7.64, 6.08, 35.49], [-8.29, 8.13, 34.15], [-8.05, 6.34, 33.64], [1.93, 4.62, 33.59], [-6.33, 6.86, 33.08], [-8.48, 6.62, 31.81], [-6.75, 7.13, 31.27], [1.75, 3.11, 31.27], [-6.51, 5.34, 30.74], [-7.18, 7.4, 29.46], [-6.94, 5.61, 28.91], [-8.79, 8.49, 28.94], [1.47, 4.98, 28.34], [-7.36, 5.87, 27.09], [1.12, 5.24, 26.47], [-8.96, 6.98, 26.61], [1.35, 3.46, 25.92]], "largest_force_eV_per_A": 0.068}, "notes_on_the_results": {"known_limit": "Against measurements of liquid metals on crystals with a gap, this method's works of separation did worse than predicting no change. They are those of ideal, clean faces, and can be many times the measured ones, above all on diamond, SiC and nitrides. ", "warnings": ["The Fermi level has reached r²SCAN's own conduction band, whose carriers hold it back, so the barriers are less sure. The edges are read just behind the relaxed atoms.", "The joined cell has rearranged, moving an atom of O in TiO₂ by 1.9 Å, and another search could end elsewhere."]}, "run_times": ["structure search with the learned potential PET-MAD and D3 (200 atoms): 426 s on 16 vCPUs (AMD EPYC).", "r²SCAN+rVV10 potentials and edges of a bulk crystal in our DFT code (6 atoms): 4 s on 16 vCPUs (AMD EPYC).", "HSE06 band edges of a bulk crystal in our DFT code (6 atoms): 6 s on 16 vCPUs (AMD EPYC).", "r²SCAN+rVV10 relaxation of a slab in our DFT code, 3 runs (80 to 200 atoms): 106 to 650 s each on 16 vCPUs (AMD EPYC, Intel Xeon).", "r²SCAN+rVV10 single point of a slab in our DFT code (200 atoms): 404 s on 60 vCPUs (Intel Xeon).", "r²SCAN+rVV10 single point of a slab in our DFT code, 2 runs (80 to 120 atoms): 103 to 113 s each on 16 vCPUs (AMD EPYC)."]}